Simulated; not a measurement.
{"material": "I4₁/a BaMoO₄(001) on F-43m CdS(100)", "family": "junctions of semiconductors and insulators", "design": {"substrate": "CdS F-43m", "film": "BaMoO4", "fit": 1}, "method": "One abrupt interface between two stoichiometric slabs in vacuum, at 0 K, with the film strained to the substrate. Indices are on the axes of each space group's standard setting. Each crystal was relaxed beforehand in r²SCAN+rVV10 in VASP. The learned potential PET-MAD ranked its faces and endings, and with D3 chose the arrangement, and but for magnetic metals and some other magnets set the film's thinning and inner displacements and each slab's far face, which DFT holds as they are. r²SCAN+rVV10 in our DFT code (PAW, 480 eV, dipole correction) relaxed up to 6 Å on each side of the interface, and the same atoms of each slab alone, for up to three pairs of endings. The values are those of the pair with the highest work of separation less the cost of its two cuts, which is the potential's less what the bare slabs gain in DFT. Band edges are those of the unstrained bulk crystals in HSE06, plus any spin–orbit shift from r²SCAN in VASP, lined up by the atoms' potentials in each slab's middle, and followed to the interface along any field there.", "check_against_measurements": {"summary": "The valence offsets were compared with published measurements on 103 pairs, whatever face was measured, and the conduction offsets on 40, many of them derived from measured gaps. They were 0.91 and 0.93 eV off (root mean square). Half of the valence offsets were within 0.38 eV, but 19 missed by over 1 eV, and the worst by 3.9 eV. Sorted afterwards, those with a face that is said to be made neutral by a partly filled plane, or with a warning of a field, did no better than predicting no change, and those with a gap of over 6 eV were about 1.2 eV off. The work and the dipole are unchecked. About a fifth of the library was added after this comparison: most of its magnets, ordered alloys and semimetals, every crystal of over 24 atoms, and those with Pr, Nd or a noble gas.", "properties": {"valence offset": {"bar": "missed, with a mean error in a change of 0.92 eV, against a bar of 0.35 and 1.76 for predicting no change", "least_change_taken_as_resolved": "0.95 eV"}, "conduction offset": {"bar": "missed, with a mean error in a change of 0.70 eV, against a bar of 0.35 and 1.42 for predicting no change", "least_change_taken_as_resolved": "0.95 eV"}}}, "known_limit": "Our DFT code often warns that a k-mesh, which is shifted off Γ, lacks the crystal's symmetry. For 107 bulk crystals with that warning, the HSE06 gaps were within 0.1 eV of VASP's. Its effect on the slabs is untested.", "warnings": ["Nothing tests how far the two crystals would react in time, or whether this interface could be grown. Other faces, endings or oxygen contents can give very different values."], "caution": "Some of these results are doubtful; see the notes after them.", "substrate": {"formula": "CdS", "space_group": "F-43m", "lattice_lengths_A": [5.862, 5.862, 5.862], "face": "(100)", "cells_in_the_ending": 2, "outer_planes_before_relaxing": "Cd, S₂ at 1.5 Å, Cd₂ at 2.9 Å", "on_the_relaxed_bare_face": "each element's outermost atom lies at a depth of 0.0 Å for Cd and 0.2 Å for S", "hse06_gap_eV": 2.11, "r2scan_rvv10_gap_without_spin_orbit_coupling_eV": 1.5, "spin_orbit_coupling_included": true, "bare_ionisation_energy_eV": 6.21, "bare_electron_affinity_eV": 4.1}, "film": {"formula": "BaMoO4", "space_group": "I4_1/a", "lattice_lengths_A": [5.588, 5.588, 12.626], "face": "(001)", "cells_in_the_ending": 1, "outer_planes_before_relaxing": "O₂, BaMo at 1.0 Å, O₂ at 2.0 Å", "on_the_relaxed_bare_face": "each element's outermost atom lies at a depth of 0.0 Å for O, 0.9 Å for Ba and 1.0 Å for Mo", "note": "The lattice lengths are the unstrained crystal's, and the bare levels the strained film's.", "hse06_gap_eV": 5.52, "r2scan_rvv10_gap_without_spin_orbit_coupling_eV": 4.45, "spin_orbit_coupling_included": true, "bare_ionisation_energy_eV": 7.96, "bare_electron_affinity_eV": 2.44}, "fit": "1 cell of BaMoO₄(001) on 2 of CdS(100), with [010] along [001], in 34.4 Å² and 68 atoms; the film is strained by +4.9% and +4.9% in the plane and −5.4% along its normal", "values": {"valence_offset_eV": -2.3, "conduction_offset_eV": 1.11, "work_of_separation_J_per_m2": 0.76, "shortest_distance_across_A": 2.41, "interface_dipole_eV": -0.55, "alignment": "straddling (type I), with the lower conduction edge in CdS and the higher valence edge in CdS"}, "standard_errors": {}, "definitions": {"valence_offset_eV": "The film's valence edge less the substrate's.", "conduction_offset_eV": "The film's conduction edge less the substrate's.", "work_of_separation_J_per_m2": "The energy to part the interface into two relaxed slabs, with the film still strained.", "shortest_distance_across_A": "The shortest distance between an atom of the substrate and one of the film.", "interface_dipole_eV": "How far joining raises the film's levels against the substrate's, from where a common vacuum level puts them."}, "search": ["the learned potential PET-MAD, with D3's dispersion, relaxed 32 placings of 2 pairs of endings, and has a work of separation of 0.74 J/m² for this one", "CdS(100) is made neutral by a partly filled outer plane, and ends, before relaxing and in 2 cells of its face, in Cd, S₂ at 1.5 Å, Cd₂ at 2.9 Å", "BaMoO₄ ends, before relaxing and in one cell of its face, in O₂, BaMo at 1.0 Å, O₂ at 2.0 Å"], "other_endings": ["in the same DFT with CdS ending in S, Cd₂ at 1.5 Å, S₂ at 2.9 Å, which ranks 0.44 J/m² behind: valence offset −1.53 eV, conduction offset +1.89 eV, dipole −1.39 eV and work of separation 0.62 J/m², with a bare ionisation energy of 7.83 eV for CdS and O–Cd nearest across (its joined cell's furthest atom, of O, moved 0.38 Å)"], "bonding": "shortest distance across 2.41 Å (O–Cd, the film's atom first); contacts within 1.17 times their covalent radii and 0.7 Å of both atoms' shortest: O–Cd 5.8 per nm² at 2.41 Å, Ba–S 5.8 per nm² at 3.42 Å", "structure": {"cell_A": [[4.145, 4.145, 0.0], [-4.145, 4.145, 0.0], [0.0, 0.0, 53.76]], "symbols": "Cd S S Cd Cd S S Cd Cd S S Cd Cd S S Cd Cd S S Cd Cd S S Cd Cd S S Cd Cd S S Cd O O Ba Mo O O O O Ba Mo O O O O Ba Mo O O O O Ba Mo O O O O Ba Mo O O O O Ba Mo O O", "substrate_atoms": 32, "positions_from_the_learned_potential_A": [[0.0, 8.28, 7.1], [1.82, 4.14, 7.31], [-1.82, 4.14, 7.31], [-2.07, 6.21, 8.8], [2.07, 6.22, 8.8], [0.0, 2.06, 10.28], [-0.0, 6.23, 10.28], [-0.0, 0.0, 11.73], [-0.0, 4.15, 11.73], [2.07, 4.15, 13.2], [-2.07, 4.15, 13.2], [-2.07, 6.22, 14.66], [-2.07, 2.07, 14.66], [-0.0, 2.07, 16.13], [-0.0, 6.22, 16.13], [-4.15, 4.15, 17.59], [0.0, 4.15, 17.59], [2.07, 4.15, 19.06], [-2.07, 4.15, 19.06], [2.07, 2.07, 20.52], [-2.07, 2.07, 20.52], [-0.0, 2.07, 21.99], [-0.0, 6.22, 21.99], [-4.15, 4.15, 23.45], [0.0, 4.15, 23.45], [2.06, 4.07, 24.9], [-2.06, 4.21, 24.9], [-2.07, 6.21, 26.51], [2.07, 6.22, 26.23], [-0.12, 1.8, 27.82], [0.12, 6.5, 27.81], [-0.0, 4.15, 28.26], [-0.24, 5.57, 46.66], [0.26, 2.71, 46.65], [-4.14, 4.14, 45.71], [0.0, 4.14, 45.68], [1.53, 4.47, 44.76], [-1.52, 3.82, 44.76], [0.63, 1.69, 43.71], [-0.62, 6.6, 43.71], [-2.07, 2.07, 42.76], [-2.07, 6.22, 42.75], [-1.7, 4.78, 41.77], [1.71, 3.52, 41.77], [-0.36, 1.44, 40.74], [0.37, 6.85, 40.74], [0.0, 4.15, 39.76], [-4.14, 4.15, 39.76], [-2.7, 4.51, 38.79], [2.7, 3.78, 38.79], [0.63, 5.85, 37.76], [-0.63, 2.44, 37.76], [-2.07, 6.22, 36.78], [-2.07, 2.07, 36.78], [2.45, 4.78, 35.8], [-2.44, 3.52, 35.8], [-0.36, 5.59, 34.77], [0.37, 2.7, 34.77], [-4.14, 4.14, 33.84], [0.01, 4.15, 33.79], [1.43, 4.55, 32.81], [-1.42, 3.75, 32.81], [0.62, 1.69, 31.73], [-0.61, 6.61, 31.72], [-2.07, 2.08, 30.72], [2.08, 2.08, 30.77], [-1.71, 4.74, 29.85], [1.7, 3.56, 29.85]], "relaxed_positions_A": [[0.0, 8.28, 7.1], [1.82, 4.14, 7.31], [-1.82, 4.14, 7.31], [-2.07, 6.21, 8.8], [2.07, 6.22, 8.8], [0.0, 2.06, 10.28], [-0.0, 6.23, 10.28], [0.0, 0.0, 11.73], [0.0, 4.15, 11.73], [2.07, 4.15, 13.2], [-2.07, 4.15, 13.2], [-2.07, 6.22, 14.66], [-2.07, 2.07, 14.66], [0.0, 2.07, 16.13], [0.0, 6.22, 16.13], [-4.15, 4.15, 17.59], [0.0, 4.15, 17.59], [2.07, 4.15, 19.06], [-2.07, 4.15, 19.06], [2.07, 2.07, 20.52], [-2.07, 2.07, 20.52], [0.0, 2.07, 21.99], [0.0, 6.22, 21.99], [-4.15, 4.15, 23.45], [0.0, 4.15, 23.45], [2.06, 4.07, 24.91], [-2.06, 4.22, 24.91], [-2.07, 6.22, 26.52], [2.07, 6.22, 26.24], [-0.12, 1.79, 27.85], [0.12, 6.5, 27.85], [0.0, 4.15, 28.27], [-0.25, 5.57, 46.57], [0.26, 2.71, 46.56], [-4.14, 4.14, 45.62], [0.0, 4.14, 45.59], [1.53, 4.47, 44.68], [-1.53, 3.82, 44.68], [0.62, 1.7, 43.63], [-0.62, 6.6, 43.63], [-2.07, 2.07, 42.67], [-2.07, 6.22, 42.66], [-1.7, 4.78, 41.68], [1.71, 3.52, 41.69], [-0.36, 1.44, 40.65], [0.37, 6.85, 40.65], [0.0, 4.15, 39.68], [-4.14, 4.15, 39.68], [-2.7, 4.52, 38.7], [2.7, 3.78, 38.7], [0.63, 5.85, 37.67], [-0.63, 2.44, 37.67], [-2.07, 6.22, 36.69], [-2.07, 2.07, 36.69], [2.45, 4.78, 35.71], [-2.44, 3.52, 35.72], [-0.36, 5.59, 34.69], [0.37, 2.71, 34.68], [-4.14, 4.15, 33.72], [0.0, 4.15, 33.71], [1.44, 4.53, 32.73], [-1.43, 3.76, 32.73], [0.61, 1.71, 31.72], [-0.6, 6.59, 31.72], [-2.07, 2.07, 30.65], [2.07, 2.08, 30.78], [-1.72, 4.75, 29.84], [1.72, 3.54, 29.84]], "largest_force_eV_per_A": 0.058}, "notes_on_the_results": {"warnings": ["CdS's bare levels, and so the dipole, are those of its partly filled plane, and may be far from a real surface's. So may the line-up, where the crystals hardly bond.", "In the slab of BaMoO₄, the elements' potentials have shifted from the bulk's by amounts that differ by 0.43 eV, and their mean places its edges.", "Alone, the slab of CdS has rearranged, moving an atom of Cd by 1.2 Å, much as in the joined cell. Its bare levels are that slab's, and the work is measured against it."]}, "run_times": ["structure search with the learned potential PET-MAD and D3 (68 atoms): 192 s on 16 vCPUs (AMD EPYC).", "r²SCAN+rVV10 potentials and edges of a bulk crystal in our DFT code, 2 runs (2 to 12 atoms): 6 to 13 s each on 16 vCPUs (AMD EPYC, Intel Xeon).", "HSE06 band edges of a bulk crystal in our DFT code, 2 runs (2 to 12 atoms): 7 to 9 s each on 16 vCPUs (AMD EPYC, Intel Xeon).", "r²SCAN+rVV10 relaxation of a slab in our DFT code, 5 runs (32 to 68 atoms): 45 to 253 s each on 16 vCPUs (AMD EPYC, Intel Xeon).", "r²SCAN+rVV10 single point of a slab in our DFT code, 5 runs (32 to 68 atoms): 18 to 78 s each on 16 vCPUs (AMD EPYC, Intel Xeon)."]}